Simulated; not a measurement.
{"formula": "Ti13Rh8Al9", "space_group": "R3m", "property": "orbital make-up of the electronic states", "method": {"name": "r²SCAN, with Löwdin's projections of the states", "program": "our DFT code", "known_error": "In our tests on 61 crystals, our DFT code and VASP agreed within 0.05 eV on a centre and 1 point on a share nine times in ten, but another choice of orbitals often changes a share by 10 to 60% of itself, and typically moves a centre by 0.1 eV, or by 0.3 for an early metal's d and 0.7 for a metal's p."}, "notes": ["Our DFT code projects the states on free atoms' orbitals, made orthogonal by Löwdin's method, and our own script averages over energy, so counts and shares are approximate.", "A shell's centre is the mean energy of the middle 80% of its filled states, over all its element's atoms, and its marks are the means around their 10% and 90% points. Its count includes its share of the bonds, so a formally empty shell has one too.", "Energies are from the Fermi level, and states are counted down to −12 eV, or −17 for Ti 3d and Al 3p. A shell may have gaps between its marks, so its centre is a mean and needn't be a level. Weight in a distant band can pull a mark far out, and the centre too.", "Densities of states are of both spins, and are converged to about 5%, except beside narrow peaks and in dips. Those at the Fermi level are averaged over about 0.1 eV, so beside a steep edge they take in its tail.", "The rest of the states lies in shells that aren't named, such as most elements' outer s, or in no orbital, as between the atoms. Most metals' empty p shells aren't projected on, so their neighbours' counts and shares take in part of that weight.", "The remaining notes are on the crystal's structure and ground state.", "r²SCAN can give a metal moments that are too large, or that the real one lacks, and can choose the wrong order."], "caution": "The crystal's structure or ground state is in some doubt; see the notes after the results.", "structure": {"cell": {"a": 8.664, "c": 21.33}, "sites": [["Ti", "3a", 0, 0, 0], ["Ti", "9b", 0.1239, 0.8761, 0.341], ["Ti", "9b", 0.1408, 0.8592, 0.6925], ["Ti", "9b", 0.1707, 0.8293, 0.8299], ["Ti", "9b", 0.1998, 0.8002, 0.2175], ["Rh", "3a", 0, 0, 0.1223], ["Rh", "3a", 0, 0, 0.6258], ["Rh", "9b", 0.1651, 0.8349, 0.9551], ["Rh", "9b", 0.1687, 0.8313, 0.4566], ["Al", "3a", 0, 0, 0.2414], ["Al", "3a", 0, 0, 0.4517], ["Al", "3a", 0, 0, 0.7768], ["Al", "9b", 0.1597, 0.8403, 0.0829], ["Al", "9b", 0.2096, 0.7904, 0.57]], "relaxed_in": "r²SCAN", "starting_structure": "a guess, made by putting other elements into another crystal's structure, and relaxing or resizing it with learned potentials"}, "values": {"filled_shells": {"Ti 3d": {"electrons_per_atom": 2.9, "centre_eV": -1.94, "lower_mark_eV": -4.5, "upper_mark_eV": -0.5}, "Rh 4d": {"electrons_per_atom": 8.3, "centre_eV": -3.57, "lower_mark_eV": -4.8, "upper_mark_eV": -2.1}, "Al 3p": {"electrons_per_atom": 2.4, "centre_eV": -3.14, "lower_mark_eV": -5.9, "upper_mark_eV": -0.8}}, "states_at_the_fermi_level_per_eV_per_atom": 0.21, "mean_states_per_eV_per_atom_in_ranges_from_the_fermi_level": {"−1.5 to 0 eV": 0.7, "−0.3 to 0 eV": 0.2, "0 to 0.3 eV": 0.25, "0 to 1.5 eV": 0.96}, "shares_at_the_fermi_level_percent": {"Ti 3d": 67, "Rh 4d": 14, "Al 3p": 12, "the rest": 7}, "states_at_the_fermi_level_per_eV_per_atom_of_its_element": {"Ti 3d": 0.32, "Rh 4d": 0.11, "Al 3p": 0.085}}, "ground_state": {"method": "r²SCAN", "program": "our DFT code", "energy_above_hull_meV_per_atom": 0, "magnetic_order": "ferrimagnetic", "kind_of_order_is_decided_in_this_method": false}, "notes_on_the_results": {"notes": ["Within 1.5 eV of the Fermi level the density of states, per eV and atom and averaged over about 0.1 eV, is highest (1.33) at +1.40 eV. Within 1.5 eV of the Fermi level it is lowest (0.19) at −0.15 eV.", "The remaining notes are on the crystal's structure and ground state.", "The magnetic order is undecided, since the lowest states are too close to rank with confidence.", "In its magnetic order, a distortion shifts atoms by up to 0.01 Å, which is averaged out in the structure that is given."]}, "run_times": {"this_property": ["Our DFT code, r²SCAN single point with density of states (30 atoms, 5×5×5 k-mesh, 10×10×10 k-mesh for the density of states, spin-polarised): 20 min on 16 vCPUs (Intel Xeon)."]}}